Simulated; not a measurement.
{"material": "P6₃/mmc Ti(0001) on Pmn2₁ Cu₂HgSiSe₄(010)", "family": "metals on semiconductors and insulators", "design": {"substrate": "Cu2HgSiSe4", "film": "Ti", "fit": 1}, "method": "One abrupt interface between two stoichiometric slabs in vacuum, at 0 K, with the film strained to the substrate. Indices are on the axes of each space group's standard setting. Each crystal was relaxed beforehand in r²SCAN+rVV10 in VASP. The learned potential PET-MAD ranked its faces and endings, and with D3 chose the arrangement, and but for magnetic metals and some other magnets set the film's thinning and inner displacements and each slab's far face, which DFT holds as they are. r²SCAN+rVV10 in our DFT code (PAW, 480 eV, dipole correction) relaxed up to 6 Å on each side of the interface, and the same atoms of each slab alone, for up to three pairs of endings. The values are those of the pair with the highest work of separation less the cost of its two cuts, which is the potential's less what the bare slabs gain in DFT. Band edges are those of the unstrained bulk crystals in HSE06, plus any spin–orbit shift from r²SCAN in VASP, lined up by the atoms' potentials in each slab's middle, and followed to the interface along any field there.", "check_against_measurements": {"summary": "The barriers were compared with published measurements on 249 pairs, whatever face was measured and with a pair's two barriers related by its measured gap, and were 0.45 eV off for electrons and 0.53 for holes (root mean square), with the largest misses on wide gaps. Their differences between two substrates under one metal beat predicting none, though for electrons only narrowly without the gaps of over 5 eV, but those between two metals on one substrate didn't: they were 0.44 eV off against 0.38, though 70% of those measured at 0.2 eV or more had the right sign. The works were compared with those of 62 pairs, mostly from liquid drops on ceramics or glass and then raised by 28% (the median by which the solid metals' calculated surface energies exceed their liquids' measured surface tensions), and were 0.76 J/m² too high on average, most of all on nitrides, SiC and diamond, and their differences were worse than predicting none (1.04 against 0.54 J/m²). The dipole is unchecked. Where two metals' barriers were calculated to differ by 0.65 eV or more, the measured difference was typically a third of that, so a ranking of metals is the calculation's, and may not hold in real contacts. The 25 electron barriers that were calculated at 0.6 eV or less, with 1.5 eV or more for holes, were 0.5 eV too low on average. About a fifth of the library was added after this comparison: most of its magnets, ordered alloys and semimetals, every crystal of over 24 atoms, and those with Pr, Nd or a noble gas. Eleven electron barriers with those metals, seven of them Cr's, were then 0.77 eV off, or 0.43 without Cr on BN, which was 2.2 eV too low. Three more were stopped unfinished.", "properties": {"electron barrier": {"bar": "missed, with an error in a change of substrate of 0.63 eV, against a bar of 0.40 and 1.31 for predicting no change", "least_change_taken_as_resolved": "0.65 eV"}, "hole barrier": {"bar": "missed, with an error in a change of substrate of 0.80 eV, against a bar of 0.40 and 1.71 for predicting no change", "least_change_taken_as_resolved": "0.8 eV"}}, "failed": {"a barrier's change between two metals on one substrate": "an error of 0.44 eV, against a bar of 0.40 and 0.38 for predicting no change", "work of separation": "an error in a change of 1.04 J/m², against a bar of 0.45 and 0.54 for predicting no change"}}, "known_limit": "Against measurements of liquid metals on crystals with a gap, this method's works of separation did worse than predicting no change. They are those of ideal, clean faces, and can be many times the measured ones, above all on diamond, SiC and nitrides.", "warnings": ["Spin–orbit coupling may close or invert Cu₂HgSiSe₄'s gap, which these edges don't allow for, so they may be out by a few tenths of an eV.", "Nothing tests how far the two crystals would react in time, or whether this interface could be grown. Other faces, endings or oxygen contents can give very different values."], "caution": "Some of these results are doubtful; see the notes after them.", "substrate": {"formula": "Cu2HgSiSe4", "space_group": "Pmn2_1", "lattice_lengths_A": [8.003, 6.772, 6.574], "face": "(010)", "cells_in_the_ending": 1, "outer_planes_before_relaxing": "Cu₂Se₂, SiSe at 1.0 Å, HgSe at 1.3 Å", "on_the_relaxed_bare_face": "each element's outermost atom lies at a depth of 0.0 Å for Se, 0.9 Å for Cu, 1.2 Å for Si and 1.3 Å for Hg", "hse06_gap_eV": 1.04, "r2scan_rvv10_gap_without_spin_orbit_coupling_eV": 0.31, "spin_orbit_coupling_included": true, "bare_ionisation_energy_eV": 5.53, "bare_electron_affinity_eV": 4.49}, "film": {"formula": "Ti", "space_group": "P6_3/mmc", "lattice_lengths_A": [2.93, 2.93, 4.638], "face": "(0001)", "cells_in_the_ending": 1, "outer_planes_before_relaxing": "Ti, Ti at 2.3 Å", "note": "The lattice lengths are the unstrained crystal's, and the bare levels the strained film's.", "bare_work_function_eV": 4.66}, "fit": "14 cells of Ti(0001) on 2 of Cu₂HgSiSe₄(010), with [5-4-10] along [100], in 105.2 Å² and 198 atoms; the film is strained by +3.2% and −2.1% in the plane and −0.7% along its normal", "values": {"electron_barrier_eV": 0.5, "hole_barrier_eV": 0.54, "work_of_separation_J_per_m2": 2.87, "shortest_distance_across_A": 2.44, "interface_dipole_eV": -0.34}, "standard_errors": {"electron_barrier_eV": 0.2, "hole_barrier_eV": 0.2, "interface_dipole_eV": 0.2}, "definitions": {"electron_barrier_eV": "The substrate's conduction edge less the Fermi level.", "hole_barrier_eV": "The Fermi level less the substrate's valence edge.", "work_of_separation_J_per_m2": "The energy to part the interface into two relaxed slabs, with the film still strained.", "shortest_distance_across_A": "The shortest distance between an atom of the substrate and one of the film.", "interface_dipole_eV": "How far joining raises the film's levels against the substrate's, from where a common vacuum level puts them.", "standard_errors": "Rough allowances for tied endings, a field in a slab, charge in r²SCAN's bands or a semimetal's gap on the k-mesh. They aren't statistical, and leave out the method's own error."}, "search": ["the learned potential PET-MAD, with D3's dispersion, relaxed 32 placings, and has a work of separation of 2.99 J/m² for this one", "Cu₂HgSiSe₄ ends, before relaxing and in one cell of its face, in Cu₂Se₂, SiSe at 1.0 Å, HgSe at 1.3 Å", "Ti ends, before relaxing and in one cell of its face, in Ti, Ti at 2.3 Å"], "other_endings": [], "bonding": "shortest distance across 2.44 Å (Ti–Se, the film's atom first); contacts within 1.17 times their covalent radii and 0.7 Å of both atoms' shortest: Ti–Se 19.0 per nm² at 2.44–3.12 Å, Ti–Si 3.8 per nm² at 2.47–3.07 Å, Ti–Cu 12.4 per nm² at 2.51–3.10 Å, Ti–Hg 2.9 per nm² at 2.79–3.19 Å", "structure": {"cell_A": [[0.0, 8.003, 0.0], [-13.148, 0.0, 0.0], [0.0, 0.0, 50.4]], "symbols": "Se Se Cu Cu Se Si Hg Se Se Hg Si Se Cu Cu Se Se Se Se Cu Cu Se Si Hg Se Se Hg Si Se Cu Cu Se Se Se Se Cu Cu Se Si Hg Se Se Hg Si Se Cu Cu Se Se Se Se Cu Cu Se Si Hg Se Se Hg Si Se Cu Cu Se Se Se Se Cu Cu Se Si Hg Se Se Hg Si Se Cu Cu Se Se Se Se Cu Cu Se Si Hg Se Se Hg Si Se Cu Cu Se Se Se Se Cu Cu Se Si Hg Se Se Hg Si Se Cu Cu Se Se Se Se Cu Cu Se Si Hg Se Se Hg Si Se Cu Cu Se Se Ti Ti Ti Ti Ti Ti Ti Ti Ti Ti Ti Ti Ti Ti Ti Ti Ti Ti Ti Ti Ti Ti Ti Ti Ti Ti Ti Ti Ti Ti Ti Ti Ti Ti Ti Ti Ti Ti Ti Ti Ti Ti Ti Ti Ti Ti Ti Ti Ti Ti Ti Ti Ti Ti Ti Ti Ti Ti Ti Ti Ti Ti Ti Ti Ti Ti Ti Ti Ti Ti", "substrate_atoms": 128, "positions_from_the_learned_potential_A": [[-5.67, 2.2, 7.01], [-5.67, 5.8, 7.01], [-3.51, 2.07, 7.88], [-3.51, 5.92, 7.88], [-2.19, 4.0, 7.74], [-6.49, 4.0, 8.15], [-13.02, 0.01, 8.3], [-2.58, 8.0, 8.44], [-5.96, 4.0, 10.4], [-3.28, 4.0, 10.27], [-3.24, 8.0, 10.63], [-5.53, 8.0, 10.83], [-6.57, 2.01, 11.57], [-6.57, 5.99, 11.57], [-2.38, 1.81, 11.7], [-2.38, 6.19, 11.7], [-5.67, 2.19, 13.82], [-5.67, 5.82, 13.82], [-3.28, 1.99, 13.95], [-3.28, 6.01, 13.95], [-2.24, 4.0, 14.72], [-6.52, 4.0, 14.94], [-0.01, 0.0, 15.12], [-2.67, 0.0, 15.13], [-5.95, 4.0, 17.16], [-3.3, 4.0, 17.18], [-3.23, 0.0, 17.36], [-5.53, 0.0, 17.58], [-6.57, 2.01, 18.35], [-6.57, 5.99, 18.35], [-2.38, 1.81, 18.48], [-2.38, 6.19, 18.48], [-5.67, 2.19, 20.59], [-5.67, 5.82, 20.59], [-3.28, 1.99, 20.72], [-3.28, 6.01, 20.72], [-2.24, 4.0, 21.49], [-6.52, 4.0, 21.71], [-0.01, 0.0, 21.89], [-2.67, 0.0, 21.9], [-5.95, 4.0, 23.94], [-3.3, 4.0, 23.95], [-3.23, 0.0, 24.13], [-5.53, 0.0, 24.35], [-6.57, 2.01, 25.12], [-6.57, 5.99, 25.12], [-2.38, 1.81, 25.25], [-2.38, 6.19, 25.25], [-5.67, 2.19, 27.36], [-5.67, 5.82, 27.36], [-3.27, 2.06, 27.51], [-3.32, 5.67, 27.46], [-2.27, 3.9, 28.64], [-6.53, 4.01, 28.41], [-0.06, 7.85, 29.09], [-2.47, 7.84, 28.18], [-5.44, 3.98, 30.46], [-3.68, 7.97, 30.3], [-4.37, 0.68, 32.47], [-6.23, 6.81, 32.81], [-6.12, 2.05, 31.75], [-6.61, 4.35, 32.48], [-2.64, 2.46, 32.26], [-2.45, 5.51, 32.48], [-12.24, 2.2, 7.01], [-12.24, 5.8, 7.01], [-10.09, 2.07, 7.88], [-10.09, 5.92, 7.88], [-8.76, 4.0, 7.74], [-13.06, 4.0, 8.15], [-6.45, 0.01, 8.3], [-9.16, 8.0, 8.44], [-12.53, 4.0, 10.4], [-9.86, 4.0, 10.27], [-9.82, 8.0, 10.63], [-12.1, 8.0, 10.83], [-13.14, 2.01, 11.57], [-13.14, 5.99, 11.57], [-8.95, 1.81, 11.7], [-8.95, 6.19, 11.7], [-12.24, 2.19, 13.82], [-12.24, 5.82, 13.82], [-9.85, 1.99, 13.95], [-9.85, 6.01, 13.95], [-8.81, 4.0, 14.72], [-13.1, 4.0, 14.94], [-6.58, 0.0, 15.12], [-9.24, 0.0, 15.13], [-12.53, 4.0, 17.16], [-9.87, 4.0, 17.18], [-9.81, 0.0, 17.36], [-12.1, 0.0, 17.58], [-13.14, 2.01, 18.35], [-13.14, 5.99, 18.35], [-8.95, 1.81, 18.48], [-8.95, 6.19, 18.48], [-12.24, 2.19, 20.59], [-12.24, 5.82, 20.59], [-9.85, 1.99, 20.72], [-9.85, 6.01, 20.72], [-8.81, 4.0, 21.49], [-13.1, 4.0, 21.71], [-6.58, 0.0, 21.89], [-9.24, 0.0, 21.9], [-12.53, 4.0, 23.94], [-9.87, 4.0, 23.95], [-9.81, 0.0, 24.13], [-12.1, 0.0, 24.35], [-13.14, 2.01, 25.12], [-13.14, 5.99, 25.12], [-8.95, 1.81, 25.25], [-8.95, 6.19, 25.25], [-12.24, 2.19, 27.36], [-12.24, 5.82, 27.36], [-9.83, 1.97, 27.69], [-9.84, 5.77, 27.5], [-8.8, 3.96, 28.63], [-0.04, 4.04, 28.39], [-6.61, 0.56, 29.6], [-9.28, 7.81, 28.72], [-12.15, 4.43, 30.42], [-11.14, 2.08, 31.83], [-11.03, 0.92, 29.56], [-0.32, 0.07, 32.56], [-0.27, 3.33, 32.21], [-13.09, 5.74, 32.16], [-8.43, 1.54, 32.47], [-9.87, 6.11, 32.44], [-0.8, 6.62, 43.39], [-12.73, 7.85, 41.23], [-0.78, 6.58, 38.89], [-12.74, 7.89, 36.55], [-0.9, 6.52, 34.45], [-2.68, 0.9, 43.39], [-1.46, 2.13, 41.23], [-2.66, 0.86, 38.89], [-1.41, 2.13, 36.56], [-2.49, 0.89, 34.28], [-1.74, 3.76, 43.39], [-0.52, 4.99, 41.23], [-1.72, 3.72, 38.89], [-0.47, 4.92, 36.56], [-1.73, 3.8, 34.3], [-5.49, 0.33, 43.39], [-4.28, 1.56, 41.23], [-5.48, 0.29, 38.89], [-4.12, 1.71, 36.52], [-5.54, 0.51, 34.63], [-4.55, 3.19, 43.39], [-3.34, 4.42, 41.23], [-4.54, 3.15, 38.89], [-3.42, 4.55, 36.41], [-4.52, 3.2, 33.95], [-3.61, 6.05, 43.39], [-2.4, 7.27, 41.23], [-3.6, 6.01, 38.89], [-2.46, 7.29, 36.57], [-3.84, 6.35, 34.23], [-8.31, 7.76, 43.39], [-7.09, 0.99, 41.23], [-8.29, 7.72, 38.89], [-7.3, 0.94, 36.6], [-8.34, 7.61, 34.16], [-7.37, 2.62, 43.39], [-6.15, 3.85, 41.23], [-7.35, 2.58, 38.89], [-6.08, 3.57, 36.68], [-7.26, 2.61, 34.38], [-6.43, 5.48, 43.39], [-5.21, 6.7, 41.23], [-6.42, 5.44, 38.89], [-5.17, 6.74, 36.74], [-6.36, 5.35, 34.79], [-11.13, 7.19, 43.39], [-9.91, 0.42, 41.23], [-11.11, 7.15, 38.89], [-9.99, 0.32, 36.46], [-11.33, 7.19, 34.12], [-10.19, 2.05, 43.39], [-8.97, 3.27, 41.23], [-10.17, 2.01, 38.89], [-8.87, 3.33, 36.63], [-10.08, 2.05, 34.46], [-9.25, 4.91, 43.39], [-8.03, 6.13, 41.23], [-9.23, 4.86, 38.89], [-8.09, 6.19, 36.63], [-9.1, 4.8, 34.36], [-13.01, 1.48, 43.39], [-11.79, 2.7, 41.23], [-12.99, 1.44, 38.89], [-11.73, 2.79, 36.6], [-12.82, 1.65, 34.35], [-12.07, 4.33, 43.39], [-10.85, 5.56, 41.23], [-12.05, 4.29, 38.89], [-10.88, 5.61, 36.46], [-11.94, 4.32, 34.19]], "relaxed_positions_A": [[-5.67, 2.2, 7.01], [-5.67, 5.8, 7.01], [-3.51, 2.07, 7.88], [-3.51, 5.92, 7.88], [-2.19, 4.0, 7.74], [-6.49, 4.0, 8.15], [-13.02, 0.01, 8.3], [-2.58, 8.0, 8.44], [-5.96, 4.0, 10.4], [-3.28, 4.0, 10.27], [-3.24, 8.0, 10.63], [-5.53, 8.0, 10.83], [-6.57, 2.01, 11.57], [-6.57, 5.99, 11.57], [-2.38, 1.81, 11.7], [-2.38, 6.19, 11.7], [-5.67, 2.19, 13.82], [-5.67, 5.82, 13.82], [-3.28, 1.99, 13.95], [-3.28, 6.01, 13.95], [-2.24, 4.0, 14.72], [-6.52, 4.0, 14.94], [-0.01, 0.0, 15.12], [-2.67, 0.0, 15.13], [-5.95, 4.0, 17.16], [-3.3, 4.0, 17.18], [-3.23, 0.0, 17.36], [-5.53, 0.0, 17.58], [-6.57, 2.01, 18.35], [-6.57, 5.99, 18.35], [-2.38, 1.81, 18.48], [-2.38, 6.19, 18.48], [-5.67, 2.19, 20.59], [-5.67, 5.82, 20.59], [-3.28, 1.99, 20.72], [-3.28, 6.01, 20.72], [-2.24, 4.0, 21.49], [-6.52, 4.0, 21.71], [-0.01, 0.0, 21.89], [-2.67, 0.0, 21.9], [-5.95, 4.0, 23.94], [-3.3, 4.0, 23.95], [-3.23, 0.0, 24.13], [-5.53, 0.0, 24.35], [-6.57, 2.01, 25.12], [-6.57, 5.99, 25.12], [-2.38, 1.81, 25.25], [-2.38, 6.19, 25.25], [-5.67, 2.19, 27.36], [-5.67, 5.82, 27.36], [-3.22, 1.95, 27.52], [-3.27, 5.74, 27.48], [-2.31, 3.88, 28.57], [-6.6, 3.98, 28.54], [0.1, 7.84, 29.21], [-2.35, 7.82, 28.24], [-5.48, 3.78, 30.53], [-3.55, 8.04, 30.35], [-4.27, 0.7, 32.51], [-6.24, 6.78, 32.71], [-6.07, 2.07, 32.17], [-6.72, 4.37, 32.5], [-2.67, 2.55, 32.48], [-2.3, 5.62, 32.5], [-12.24, 2.2, 7.01], [-12.24, 5.8, 7.01], [-10.09, 2.07, 7.88], [-10.09, 5.92, 7.88], [-8.76, 4.0, 7.74], [-13.06, 4.0, 8.15], [-6.45, 0.01, 8.3], [-9.16, 8.0, 8.44], [-12.53, 4.0, 10.4], [-9.86, 4.0, 10.27], [-9.82, 8.0, 10.63], [-12.1, 8.0, 10.83], [-13.14, 2.01, 11.57], [-13.14, 5.99, 11.57], [-8.95, 1.81, 11.7], [-8.95, 6.19, 11.7], [-12.24, 2.19, 13.82], [-12.24, 5.82, 13.82], [-9.85, 1.99, 13.95], [-9.85, 6.01, 13.95], [-8.81, 4.0, 14.72], [-13.1, 4.0, 14.94], [-6.58, 0.0, 15.12], [-9.24, 0.0, 15.13], [-12.53, 4.0, 17.16], [-9.87, 4.0, 17.18], [-9.81, 0.0, 17.36], [-12.1, 0.0, 17.58], [-13.14, 2.01, 18.35], [-13.14, 5.99, 18.35], [-8.95, 1.81, 18.48], [-8.95, 6.19, 18.48], [-12.24, 2.19, 20.59], [-12.24, 5.82, 20.59], [-9.85, 1.99, 20.72], [-9.85, 6.01, 20.72], [-8.81, 4.0, 21.49], [-13.1, 4.0, 21.71], [-6.58, 0.0, 21.89], [-9.24, 0.0, 21.9], [-12.53, 4.0, 23.94], [-9.87, 4.0, 23.95], [-9.81, 0.0, 24.13], [-12.1, 0.0, 24.35], [-13.14, 2.01, 25.12], [-13.14, 5.99, 25.12], [-8.95, 1.81, 25.25], [-8.95, 6.19, 25.25], [-12.24, 2.19, 27.36], [-12.24, 5.82, 27.36], [-9.86, 1.89, 27.69], [-9.87, 5.68, 27.45], [-8.85, 3.91, 28.66], [-0.07, 4.03, 28.34], [-6.81, 0.07, 28.33], [-9.35, 7.68, 28.81], [-12.23, 4.43, 30.4], [-11.23, 2.4, 31.96], [-10.96, 1.09, 29.7], [-0.26, 0.22, 32.52], [-0.42, 3.84, 32.29], [-12.4, 6.1, 32.1], [-8.45, 1.55, 32.54], [-9.94, 6.09, 32.5], [-0.79, 6.7, 43.49], [-12.72, 7.93, 41.33], [-0.77, 6.66, 38.98], [-12.76, 7.96, 36.6], [-0.82, 6.62, 34.39], [-2.67, 0.99, 43.49], [-1.45, 2.21, 41.33], [-2.65, 0.95, 38.98], [-1.44, 2.19, 36.68], [-2.57, 0.91, 34.5], [-1.73, 3.84, 43.49], [-0.51, 5.07, 41.33], [-1.71, 3.8, 38.98], [-0.46, 5.02, 36.63], [-1.76, 3.88, 34.47], [-5.49, 0.42, 43.49], [-4.27, 1.64, 41.33], [-5.47, 0.37, 38.98], [-4.25, 1.68, 36.66], [-5.57, 0.44, 34.6], [-4.55, 3.27, 43.49], [-3.33, 4.5, 41.33], [-4.53, 3.23, 38.98], [-3.44, 4.53, 36.57], [-4.58, 3.18, 34.26], [-3.61, 6.13, 43.49], [-2.39, 7.36, 41.33], [-3.59, 6.09, 38.98], [-2.4, 7.23, 36.66], [-3.79, 6.28, 34.33], [-8.3, 7.85, 43.49], [-7.09, 1.07, 41.33], [-8.29, 7.81, 38.98], [-7.24, 0.95, 36.68], [-8.34, 7.68, 34.33], [-7.37, 2.7, 43.49], [-6.15, 3.93, 41.33], [-7.35, 2.66, 38.98], [-6.11, 3.7, 36.75], [-7.29, 2.62, 34.51], [-6.43, 5.56, 43.49], [-5.21, 6.79, 41.33], [-6.41, 5.52, 38.98], [-5.14, 6.78, 36.76], [-6.39, 5.4, 34.77], [-11.12, 7.27, 43.49], [-9.9, 0.5, 41.33], [-11.11, 7.23, 38.98], [-9.95, 0.41, 36.6], [-11.26, 7.29, 34.3], [-10.18, 2.13, 43.49], [-8.97, 3.36, 41.33], [-10.17, 2.09, 38.98], [-8.92, 3.37, 36.72], [-10.1, 2.12, 34.49], [-9.24, 4.99, 43.49], [-8.03, 6.21, 41.33], [-9.23, 4.95, 38.98], [-8.1, 6.23, 36.71], [-9.09, 4.84, 34.45], [-13.0, 1.56, 43.49], [-11.78, 2.78, 41.33], [-12.98, 1.52, 38.98], [-11.77, 2.83, 36.65], [-12.91, 1.76, 34.39], [-12.06, 4.42, 43.49], [-10.84, 5.64, 41.33], [-12.04, 4.38, 38.98], [-10.87, 5.66, 36.57], [-11.96, 4.43, 34.31]], "largest_force_eV_per_A": 0.053}, "notes_on_the_results": {"warnings": ["The Fermi level has reached r²SCAN's own valence band, whose carriers hold it back, so the barriers are less sure. The edges are read just behind the relaxed atoms.", "The joined cell has rearranged, moving an atom of Hg in Cu₂HgSiSe₄ by 4.1 Å, and another search could end elsewhere.", "The crystals have begun to react or mix, and the values include that. These atoms have lost at least half of their shortest bonds to their own crystal, and are bonded to the other: 1 Si of Cu₂HgSiSe₄ (from Se to Ti), 3 Se of Cu₂HgSiSe₄ (from Si to Ti) and 1 Se of Cu₂HgSiSe₄ (from Cu to Ti)."]}, "run_times": ["structure search with the learned potential PET-MAD and D3 (198 atoms): 601 s on 16 vCPUs (AMD EPYC).", "r²SCAN+rVV10 potentials and edges of a bulk crystal in our DFT code (16 atoms): 11 s on 16 vCPUs (AMD EPYC).", "HSE06 band edges of a bulk crystal in our DFT code (16 atoms): 12 s on 16 vCPUs (AMD EPYC).", "r²SCAN+rVV10 relaxation of a slab in our DFT code, 3 runs (70 to 198 atoms): 96 to 2,229 s each on 16 vCPUs (AMD EPYC, Intel Xeon).", "r²SCAN+rVV10 single point of a slab in our DFT code (198 atoms): 673 s on 60 vCPUs (AMD EPYC).", "r²SCAN+rVV10 single point of a slab in our DFT code, 2 runs (70 to 128 atoms): 447 to 488 s each on 16 vCPUs (AMD EPYC, Intel Xeon)."]}